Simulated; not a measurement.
{"material": "amorphous Si₆₆Mg₁₈La₁₆ oxide", "family": "silicate, aluminate and oxynitride glasses", "design": {"Al": 0, "Mg": 18, "Sr": 0, "La": 16, "Y": 0, "Sc": 0, "Ta": 0, "Ti": 0, "nitrogen": 0}, "nominal_atomic_percent": {"Si": 24.09, "Mg": 6.57, "La": 5.84, "O": 63.5}, "method": "One small cell of this glass, which a learned potential quenched from the melt. r²SCAN in the DFT code relaxed the atoms without spin, in a cell whose volume the potential had set, and HSE06 was run on the result. A gap lies between a cell's highest filled and lowest empty levels at Γ, so tail and defect states count. The formation energy is from the elements' crystals and O₂ and N₂ molecules, with no correction. The quench is many orders of magnitude faster than any real melt's, and the glass has no hydrogen or pores, so a deposited film may be denser or lighter. This composition may crystallise or unmix when it is really melted.", "check_against_measurements": "None of these values has been checked against measurements.", "atoms_in_the_cell": {"La": 4, "Mg": 6, "O": 50, "Si": 19}, "shows_crystalline_order": false, "formation_energy_ev_per_atom": -3.039, "r2scan_gap_ev": 4.595, "hse06_gap_ev": 5.805, "relaxation": {"converged": true, "steps": 8, "energy_change_ev": -0.118, "largest_force_left_ev_per_angstrom": 0.047}, "structure_from_the_learned_potential": {"cubic_cell_side_angstrom": 10.377, "positions_angstrom": {"La": [[2.756, 2.589, 3.019], [5.663, 3.961, 5.494], [10.372, 8.133, 4.153], [6.857, 1.281, 8.908]], "Mg": [[8.426, 9.36, 7.295], [1.695, 3.634, 8.354], [7.097, 4.469, 0.241], [8.332, 6.098, 2.98], [3.365, 1.285, 10.13], [0.757, 4.768, 4.881]], "O": [[2.442, 0.702, 1.368], [9.165, 1.998, 5.825], [1.696, 5.866, 0.61], [6.782, 10.071, 2.001], [7.251, 8.68, 8.623], [9.125, 5.953, 7.432], [2.791, 7.413, 9.206], [0.088, 7.265, 9.408], [6.836, 2.284, 4.698], [3.058, 2.258, 8.341], [3.494, 8.177, 4.644], [4.647, 5.363, 0.892], [5.461, 2.267, 7.316], [0.039, 0.139, 0.546], [1.614, 8.514, 0.877], [4.381, 9.008, 2.198], [0.127, 3.807, 1.327], [0.818, 2.647, 4.282], [1.783, 4.755, 3.075], [10.136, 6.293, 2.303], [5.058, 6.655, 3.212], [1.508, 6.549, 5.274], [9.203, 0.326, 8.577], [6.912, 5.884, 5.931], [9.254, 5.715, 4.765], [8.781, 7.993, 5.967], [3.639, 6.635, 6.864], [5.648, 3.448, 9.853], [7.883, 6.281, 9.736], [3.598, 2.647, 5.596], [3.56, 0.256, 6.922], [1.02, 0.797, 6.273], [5.091, 0.192, 10.374], [10.111, 4.697, 9.338], [8.225, 0.049, 4.233], [8.328, 2.981, 10.24], [0.798, 3.558, 6.63], [1.844, 8.699, 6.594], [3.489, 4.901, 8.924], [5.419, 6.667, 8.8], [4.739, 4.064, 3.262], [0.837, 9.835, 3.032], [3.237, 3.113, 0.576], [0.446, 2.274, 9.495], [5.979, 8.937, 4.238], [7.32, 0.441, 6.669], [1.51, 10.332, 8.71], [8.198, 8.053, 3.1], [6.093, 8.054, 0.498], [6.926, 5.108, 2.102]], "Si": [[0.377, 2.234, 5.766], [7.319, 9.368, 3.389], [3.86, 6.453, 8.466], [2.001, 10.22, 7.135], [0.856, 5.217, 1.859], [7.82, 1.213, 5.348], [6.659, 7.497, 9.467], [2.667, 7.474, 5.858], [9.388, 6.124, 8.985], [0.149, 0.617, 9.398], [8.425, 6.388, 6.022], [9.871, 3.373, 10.288], [1.532, 7.291, 10.235], [1.274, 9.988, 1.506], [4.702, 8.187, 3.578], [4.239, 4.133, 10.242], [5.315, 5.286, 2.384], [5.536, 9.471, 1.114], [3.914, 1.888, 7.004]]}}, "structure_relaxed_by_dft": {"cubic_cell_side_angstrom": 10.377, "positions_angstrom": {"La": [[2.731, 2.576, 3.057], [5.689, 3.965, 5.457], [0.006, 8.13, 4.082], [6.854, 1.263, 8.873]], "Mg": [[8.398, 9.338, 7.264], [1.688, 3.604, 8.355], [7.093, 4.438, 0.291], [8.304, 6.09, 3.015], [3.378, 1.296, 10.131], [0.758, 4.774, 4.885]], "O": [[2.446, 0.701, 1.342], [9.171, 1.974, 5.851], [1.68, 5.854, 0.617], [6.778, 10.069, 2.011], [7.279, 8.643, 8.625], [9.114, 5.986, 7.447], [2.786, 7.433, 9.256], [0.076, 7.266, 9.435], [6.857, 2.279, 4.684], [3.075, 2.261, 8.335], [3.51, 8.198, 4.662], [4.617, 5.374, 0.898], [5.471, 2.284, 7.306], [0.028, 0.114, 0.509], [1.586, 8.497, 0.941], [4.387, 8.999, 2.207], [0.144, 3.76, 1.319], [0.799, 2.698, 4.295], [1.781, 4.767, 3.068], [10.081, 6.246, 2.254], [5.04, 6.639, 3.242], [1.544, 6.549, 5.268], [9.203, 0.327, 8.53], [6.955, 5.885, 5.872], [9.305, 5.732, 4.767], [8.823, 8.004, 5.937], [3.629, 6.671, 6.904], [5.638, 3.466, 9.846], [7.871, 6.251, 9.761], [3.573, 2.652, 5.6], [3.598, 0.265, 6.921], [1.074, 0.833, 6.249], [5.105, 0.174, 10.371], [10.113, 4.696, 9.351], [8.237, 0.027, 4.242], [8.327, 2.968, 10.248], [0.784, 3.564, 6.654], [1.853, 8.721, 6.589], [3.475, 4.911, 8.927], [5.413, 6.676, 8.81], [4.697, 4.049, 3.247], [0.821, 9.915, 3.032], [3.227, 3.121, 0.577], [0.436, 2.268, 9.47], [6.009, 8.91, 4.236], [7.289, 0.43, 6.66], [1.52, 10.354, 8.683], [8.217, 8.053, 3.073], [6.104, 8.048, 0.508], [6.884, 5.112, 2.127]], "Si": [[0.38, 2.249, 5.776], [7.336, 9.359, 3.385], [3.846, 6.471, 8.501], [2.035, 10.247, 7.114], [0.835, 5.188, 1.855], [7.826, 1.203, 5.343], [6.67, 7.484, 9.48], [2.671, 7.489, 5.865], [9.381, 6.12, 8.997], [0.144, 0.603, 9.357], [8.457, 6.407, 6.003], [9.869, 3.356, 10.277], [1.511, 7.293, 10.273], [1.255, 10.013, 1.508], [4.717, 8.184, 3.59], [4.231, 4.142, 10.252], [5.274, 5.284, 2.39], [5.54, 9.465, 1.122], [3.928, 1.899, 6.99]]}}, "run_times": ["a learned potential's quench at 7 K/ps in LAMMPS, 4 melts to a run, 4 runs (400 atoms): 4,060 to 4,275 s each on 4 vCPUs (AMD EPYC).", "a learned potential's quench of 6 small cells in LAMMPS (77 atoms): 297 s on 4 vCPUs (AMD EPYC).", "r²SCAN relaxation, 6 runs (77 to 82 atoms): 37 to 108 s each on 16 vCPUs (AMD EPYC, Intel Xeon).", "r²SCAN single point, 6 runs (77 to 82 atoms): 7 to 16 s each on 16 vCPUs (Intel Xeon).", "HSE06 single point, 6 runs (77 to 82 atoms): 15 to 29 s each on 16 vCPUs (Intel Xeon)."]}